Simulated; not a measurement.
{"series": "Local modes of C_O–C_O in monoclinic ZrO₂, by charge", "what_changes": "the charge", "about": "These values are gathered from the members' own records, and the series may have further members that aren't given here. A pair of members is compared in the methods that have both. The methods disagree on it if two put it in opposite orders, each by more than any stated margin, and it's otherwise too close to tell if one is within that margin. Signs are counted likewise. A percentage is null where the mean size is within the margin. Agreement between methods doesn't show that they're right.", "quantities": [{"quantity": "the harmonic wavenumber of the highest local vibrational mode of the defect's light atoms and their neighbours, in cm⁻¹", "methods_and_checks": ["Plane-wave PAW DFT in VASP, by finite displacements, in cells of 64 to 224 sites. Each method relaxes the defect itself, on one fixed lattice. A mode counts as local only outside the host's phonon bands, so a defect with none may still vibrate faster than one whose mode lies in a gap between them. Another method's value is for the mode that is highest in r²SCAN, though it may not be that method's own highest. It's r²SCAN's value times their ratio, which may be from a smaller cell or fewer k-points. A small v is a vacancy. For modes of heavier atoms, r²SCAN passed a check against 45 measured lines in semiconductors, with none in an oxide. It found no mode for one. Its harmonic values of the rest were 2.0% off on average and 9% at worst, and its changes between defects in one host were 8% off, with the right sign in 269 of the 270 that were over 3%. HSE06 was about 2% off, and PBEsol and RPBE 3 to 4% too low."], "members": [{"member": "-2", "note": "In r²SCAN it lies 23% above the host's phonon bands. The light atom with the largest share is C (54%), which is nearest to C at 1.52 Å and Zr at 2.14 Å.", "r²SCAN": 988.0, "HSE06": 1018.0, "PBEsol": 1009.0, "RPBE": 989.0}, {"member": "0", "note": "In r²SCAN it lies 69% above the host's phonon bands. The light atom with the largest share is C (51%), which is nearest to C at 1.37 Å and Zr at 2.18 Å.", "r²SCAN": 1364.0, "HSE06": 1394.0, "PBEsol": 1348.0, "RPBE": 1340.0}, {"member": "+1", "note": "In r²SCAN it lies 105% above the host's phonon bands. The light atom with the largest share is C (51%), which is nearest to C at 1.29 Å and Zr at 2.33 Å.", "r²SCAN": 1651.0, "HSE06": 1689.0, "PBEsol": 1621.0, "RPBE": 1617.0}, {"member": "+2", "note": "In r²SCAN it lies 137% above the host's phonon bands. The light atom with the largest share is C (50%), which is nearest to C at 1.25 Å and Zr at 2.40 Å. Its form may be metastable in r²SCAN.", "r²SCAN": 1913.0, "HSE06": 1960.0, "PBEsol": 1852.0, "RPBE": 1861.0}, {"member": "+4", "note": "In r²SCAN it lies 92% above the host's phonon bands. The light atom with the largest share is C (53%), which is nearest to C at 1.34 Å and O at 1.37 Å.", "r²SCAN": 1549.0, "HSE06": 1578.0, "PBEsol": 1520.0, "RPBE": 1523.0}], "agreement": {"margin": 10.0, "all methods": {"on_each_member's_sign": {"agree": 5, "disagree": 0}, "on_each_pair's_order": {"agree": 10, "disagree": 0}}, "HSE06 against r²SCAN": {"on_each_member's_sign": {"agree": 5, "disagree": 0}, "on_each_pair's_order": {"agree": 10, "disagree": 0}, "mean_difference": 34.8, "mean_absolute_difference_as_percent_of_the_mean_size": 2.3, "mean_absolute_difference_in_changes_between_members_as_percent_of_their_mean_size": 2.1}, "PBEsol against r²SCAN": {"on_each_member's_sign": {"agree": 5, "disagree": 0}, "on_each_pair's_order": {"agree": 10, "disagree": 0}, "mean_difference": -23.0, "mean_absolute_difference_as_percent_of_the_mean_size": 2.1, "mean_absolute_difference_in_changes_between_members_as_percent_of_their_mean_size": 8.3}, "RPBE against r²SCAN": {"on_each_member's_sign": {"agree": 5, "disagree": 0}, "on_each_pair's_order": {"agree": 10, "disagree": 0}, "mean_difference": -27.0, "mean_absolute_difference_as_percent_of_the_mean_size": 1.8, "mean_absolute_difference_in_changes_between_members_as_percent_of_their_mean_size": 5.4}}}]}